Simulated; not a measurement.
{"formula": "Nb2Mn12P7", "space_group": "P-6", "property": "altermagnetism and spin splitting", "method": {"name": "r²SCAN", "program": "dft", "known_error": "Its classing of a given order agreed with a second analysis for all 137 antiferromagnets in our tests, so it is as sure as the calculated order and structure."}, "notes": ["The remaining notes are on the crystal's structure and ground state.", "r²SCAN can give a metal moments that are too large, or that the real one lacks, and can choose the wrong order.", "r²SCAN's large moments on Mn made several metals' volumes over 5% too large in our tests."], "caution": "The crystal's structure or ground state is in some doubt; see the notes after the results.", "structure": {"cell": {"a": 9.402, "c": 3.45}, "sites": [["Nb", "1a", 0, 0, 0], ["Nb", "1d", "1/3", "2/3", 0.5], ["Mn", "3j", 0.0992, 0.3827, 0], ["Mn", "3j", 0.3876, 0.222, 0], ["Mn", "3k", 0.0565, 0.7677, 0.5], ["Mn", "3k", 0.527, 0.0991, 0.5], ["P", "1e", "2/3", "1/3", 0], ["P", "3j", 0.091, 0.6205, 0], ["P", "3k", 0.2401, 0.0448, 0.5]], "relaxed_in": "r²SCAN", "starting_structure": "a guess, made by putting other elements into another crystal's structure, and relaxing or resizing it with learned potentials"}, "values": {"is_altermagnet": false, "largest_spin_moment_within_a_sphere_μB": 3.39}, "ground_state": {"method": "r²SCAN", "program": "dft", "energy_above_hull_meV_per_atom": 40, "magnetic_order": "antiferromagnetic"}, "notes_on_the_results": {"notes": ["In the calculated order, spins are parallel out to 2.54 Å, and opposed in 2/3 of the Mn1–Mn2 pairs at 2.67 Å and in none of the Mn1–Mn4 pairs at 2.72 Å. An element's sites are numbered as they come in the structure. The real crystal's pattern can be another.", "It isn't an altermagnet, since a translation takes one spin's atoms to the other's, which makes the two spins' bands the same at every k-point. None of the orders that were searched is one.", "The remaining notes are on the crystal's structure and ground state.", "A non-collinear magnetic order, of which none was calculated, is likely to be lower.", "In its magnetic order, a distortion strains the crystal by up to 0.6% and shifts atoms by up to 0.06 Å, which is averaged out in the structure that is given."]}}